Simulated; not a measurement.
{"material": "P3₁21 Te(10-10) on Cmc2₁ BaZnF₄(110)", "family": "junctions of semiconductors and insulators", "design": {"substrate": "BaZnF4", "film": "Te", "fit": 1}, "method": "One abrupt interface between two stoichiometric slabs in vacuum, at 0 K, with the film strained to the substrate. Indices are on the axes of each space group's standard setting. Each crystal was relaxed beforehand in r²SCAN+rVV10 in VASP. The learned potential PET-MAD ranked its faces and endings, and with D3 chose the arrangement, and but for magnetic metals and some other magnets set the film's thinning and inner displacements and each slab's far face, which DFT holds as they are. r²SCAN+rVV10 in our DFT code (PAW, 480 eV, dipole correction) relaxed up to 6 Å on each side of the interface, and the same atoms of each slab alone, for up to three pairs of endings. The values are those of the pair with the highest work of separation less the cost of its two cuts, which is the potential's less what the bare slabs gain in DFT. Band edges are those of the unstrained bulk crystals in HSE06, plus any spin–orbit shift from r²SCAN in VASP, lined up by the atoms' potentials in each slab's middle, and followed to the interface along any field there.", "check_against_measurements": {"summary": "The valence offsets were compared with published measurements on 103 pairs, whatever face was measured, and the conduction offsets on 40, many of them derived from measured gaps. They were 0.91 and 0.93 eV off (root mean square). Half of the valence offsets were within 0.38 eV, but 19 missed by over 1 eV, and the worst by 3.9 eV. Sorted afterwards, those with a face that is said to be made neutral by a partly filled plane, or with a warning of a field, did no better than predicting no change, and those with a gap of over 6 eV were about 1.2 eV off. The work and the dipole are unchecked. About a fifth of the library was added after this comparison: most of its magnets, ordered alloys and semimetals, every crystal of over 24 atoms, and those with Pr, Nd or a noble gas.", "properties": {"valence offset": {"bar": "missed, with a mean error in a change of 0.92 eV, against a bar of 0.35 and 1.76 for predicting no change", "least_change_taken_as_resolved": "0.95 eV"}, "conduction offset": {"bar": "missed, with a mean error in a change of 0.70 eV, against a bar of 0.35 and 1.42 for predicting no change", "least_change_taken_as_resolved": "0.95 eV"}}}, "known_limit": "Our DFT code often warns that a k-mesh, which is shifted off Γ, lacks the crystal's symmetry. For 107 bulk crystals with that warning, the HSE06 gaps were within 0.1 eV of VASP's. Its effect on the slabs is untested.", "warnings": ["Nothing tests how far the two crystals would react in time, or whether this interface could be grown. Other faces, endings or oxygen contents can give very different values."], "caution": "Some of these results are doubtful; see the notes after them.", "substrate": {"formula": "BaZnF4", "space_group": "Cmc2_1", "lattice_lengths_A": [4.213, 14.326, 5.765], "face": "(110)", "cells_in_the_ending": 1, "outer_planes_before_relaxing": "F, Zn at 0.5 Å, F₂ at 0.9 Å, BaF at 1.7 Å (the cut goes through a plane of ZnF₂, and leaves it partly filled, with F)", "on_the_relaxed_bare_face": "each element's outermost atom lies at a depth of 0.0 Å for F, 0.7 Å for Zn and 1.6 Å for Ba", "hse06_gap_eV": 7.17, "r2scan_rvv10_gap_without_spin_orbit_coupling_eV": 5.39, "spin_orbit_coupling_included": true, "bare_ionisation_energy_eV": 8.86, "bare_electron_affinity_eV": 1.69}, "film": {"formula": "Te", "space_group": "P3_121", "lattice_lengths_A": [4.467, 4.467, 5.95], "face": "(10-10)", "cells_in_the_ending": 1, "outer_planes_before_relaxing": "Te, Te at 1.0 Å, Te at 2.1 Å", "note": "The lattice lengths are the unstrained crystal's, and the bare levels the strained film's.", "hse06_gap_eV": 0.41, "r2scan_rvv10_gap_without_spin_orbit_coupling_eV": 0.34, "spin_orbit_coupling_included": true, "bare_ionisation_energy_eV": 4.65, "bare_electron_affinity_eV": 4.24}, "fit": "5 cells of Te(10-10) on 3 of BaZnF₄(110), with [0001] along [001], in 129.1 Å² and 270 atoms; the film is strained by +0.3% and −3.1% in the plane and +2.6% along its normal", "values": {"valence_offset_eV": 4.03, "conduction_offset_eV": -2.72, "work_of_separation_J_per_m2": 0.28, "shortest_distance_across_A": 2.97, "interface_dipole_eV": -0.18, "alignment": "straddling (type I), with the lower conduction edge in Te and the higher valence edge in Te"}, "standard_errors": {}, "definitions": {"valence_offset_eV": "The film's valence edge less the substrate's.", "conduction_offset_eV": "The film's conduction edge less the substrate's.", "work_of_separation_J_per_m2": "The energy to part the interface into two relaxed slabs, with the film still strained.", "shortest_distance_across_A": "The shortest distance between an atom of the substrate and one of the film.", "interface_dipole_eV": "How far joining raises the film's levels against the substrate's, from where a common vacuum level puts them."}, "search": ["the learned potential PET-MAD, with D3's dispersion, relaxed 64 placings of 2 pairs of endings, and has a work of separation of 0.27 J/m² for this one", "BaZnF₄ ends, before relaxing and in one cell of its face, in F, Zn at 0.5 Å, F₂ at 0.9 Å, BaF at 1.7 Å (the cut goes through a plane of ZnF₂, and leaves it partly filled, with F)", "Te ends, before relaxing and in one cell of its face, in Te, Te at 1.0 Å, Te at 2.1 Å", "Te is chiral, and the search may have laid it in either hand"], "other_endings": ["in the same DFT with BaZnF₄ ending in BaF, F₂ at 1.0 Å, ZnF at 1.5 Å, ZnF at 1.9 Å, which ranks 0.06 J/m² behind: valence offset +3.49 eV, conduction offset −3.26 eV, dipole +0.53 eV and work of separation 0.29 J/m², with a bare ionisation energy of 7.61 eV for BaZnF₄ and Te–F nearest across (its joined cell's furthest atom, of F, moved 0.41 Å)"], "bonding": "shortest distance across 2.97 Å (Te–F, the film's atom first); contacts within 1.17 times their covalent radii and 0.7 Å of both atoms' shortest: none", "structure": {"cell_A": [[5.765, 0.0, 0.0], [0.0, 22.4, 0.0], [0.0, 0.0, 57.6]], "symbols": "F Zn F F Ba F F Ba F F Zn F F Zn F F Ba F F Ba F F Zn F F Zn F F Ba F F Ba F F Zn F F Zn F F Ba F F Ba F F Zn F F Zn F F Ba F F Ba F F Zn F F Zn F F Ba F F Ba F F Zn F F Zn F F Ba F F Ba F F Zn F F Zn F F Ba F F Ba F F Zn F F Zn F F Ba F F Ba F F Zn F F Zn F F Ba F F Ba F F Zn F F Zn F F Ba F F Ba F F Zn F F Zn F F Ba F F Ba F F Zn F F Zn F F Ba F F Ba F F Zn F F Zn F F Ba F F Ba F F Zn F F Zn F F Ba F F Ba F F Zn F Te Te Te Te Te Te Te Te Te Te Te Te Te Te Te Te Te Te Te Te Te Te Te Te Te Te Te Te Te Te Te Te Te Te Te Te Te Te Te Te Te Te Te Te Te Te Te Te Te Te Te Te Te Te Te Te Te Te Te Te Te Te Te Te Te Te Te Te Te Te Te Te Te Te Te Te Te Te Te Te Te Te Te Te Te Te Te Te Te Te", "substrate_atoms": 180, "positions_from_the_learned_potential_A": [[2.77, 2.72, 6.59], [2.82, 1.02, 7.31], [4.24, 7.26, 7.42], [1.52, 7.12, 7.47], [2.99, 4.8, 8.17], [5.36, 3.62, 8.68], [2.65, 1.68, 9.21], [5.76, 0.74, 9.39], [4.38, 6.07, 10.03], [1.37, 5.63, 10.05], [5.55, 4.51, 10.48], [3.63, 3.75, 10.8], [0.82, 2.93, 11.05], [2.68, 2.1, 11.27], [4.24, 0.97, 11.54], [1.48, 0.55, 11.64], [2.86, 5.9, 12.29], [5.52, 4.96, 12.59], [2.64, 2.84, 13.21], [5.75, 1.91, 13.48], [4.36, 7.25, 14.11], [1.35, 6.86, 14.22], [5.56, 5.72, 14.56], [3.7, 4.88, 14.81], [0.81, 4.11, 15.03], [2.67, 3.27, 15.28], [4.24, 2.13, 15.62], [1.48, 1.74, 15.73], [2.87, 7.08, 16.36], [5.52, 6.15, 16.63], [2.64, 4.03, 17.25], [5.75, 3.1, 17.53], [4.36, 0.97, 18.15], [1.35, 0.58, 18.27], [5.56, 6.91, 18.6], [3.7, 6.07, 18.85], [0.81, 5.3, 19.07], [2.67, 4.45, 19.32], [4.24, 3.32, 19.66], [1.48, 2.93, 19.77], [2.87, 0.8, 20.4], [5.52, 7.34, 20.67], [2.64, 5.21, 21.3], [5.73, 4.31, 21.55], [4.38, 2.17, 22.22], [1.38, 1.73, 22.33], [5.57, 0.62, 22.59], [3.69, 7.24, 22.86], [0.73, 6.43, 23.07], [2.64, 5.66, 23.38], [4.21, 4.51, 23.79], [1.46, 4.09, 23.78], [2.91, 2.01, 24.43], [5.55, 1.03, 24.7], [2.44, 6.49, 25.2], [0.03, 5.39, 25.62], [4.41, 3.09, 26.37], [1.42, 3.07, 26.36], [0.02, 1.82, 26.56], [0.29, 0.14, 27.27], [2.77, 10.19, 6.59], [2.82, 8.49, 7.31], [4.24, 14.73, 7.42], [1.52, 14.58, 7.47], [2.99, 12.27, 8.17], [5.36, 11.09, 8.68], [2.65, 9.15, 9.21], [5.76, 8.21, 9.39], [4.38, 13.54, 10.03], [1.37, 13.09, 10.05], [5.55, 11.97, 10.48], [3.63, 11.22, 10.8], [0.82, 10.4, 11.05], [2.68, 9.57, 11.27], [4.24, 8.44, 11.54], [1.48, 8.02, 11.64], [2.86, 13.37, 12.29], [5.52, 12.43, 12.59], [2.64, 10.3, 13.21], [5.75, 9.38, 13.48], [4.36, 14.71, 14.11], [1.35, 14.33, 14.22], [5.56, 13.19, 14.56], [3.7, 12.35, 14.81], [0.81, 11.58, 15.03], [2.67, 10.73, 15.28], [4.24, 9.6, 15.62], [1.48, 9.21, 15.73], [2.87, 14.55, 16.36], [5.52, 13.62, 16.63], [2.64, 11.49, 17.25], [5.75, 10.57, 17.53], [4.36, 8.44, 18.15], [1.35, 8.05, 18.27], [5.56, 14.38, 18.6], [3.7, 13.53, 18.85], [0.81, 12.77, 19.07], [2.67, 11.92, 19.32], [4.24, 10.79, 19.66], [1.48, 10.4, 19.77], [2.87, 8.27, 20.4], [5.52, 14.81, 20.67], [2.64, 12.68, 21.3], [5.75, 11.72, 21.58], [4.36, 9.62, 22.24], [1.36, 9.23, 22.35], [5.55, 8.08, 22.6], [3.72, 14.72, 22.89], [0.75, 13.89, 23.1], [2.65, 13.13, 23.41], [4.22, 12.01, 23.78], [1.46, 11.58, 23.99], [2.88, 9.41, 24.48], [5.55, 8.47, 24.69], [2.51, 13.99, 25.25], [5.72, 13.01, 25.64], [4.57, 10.62, 26.29], [1.52, 9.87, 26.67], [5.6, 9.04, 26.63], [5.09, 7.34, 27.18], [2.77, 17.66, 6.59], [2.82, 15.96, 7.31], [4.24, 22.19, 7.42], [1.52, 22.05, 7.47], [2.99, 19.74, 8.17], [5.36, 18.55, 8.68], [2.65, 16.62, 9.21], [5.76, 15.68, 9.39], [4.38, 21.01, 10.03], [1.37, 20.56, 10.05], [5.55, 19.44, 10.48], [3.63, 18.69, 10.8], [0.82, 17.86, 11.05], [2.68, 17.04, 11.27], [4.24, 15.9, 11.54], [1.48, 15.48, 11.64], [2.86, 20.83, 12.29], [5.52, 19.9, 12.59], [2.64, 17.77, 13.21], [5.75, 16.84, 13.48], [4.36, 22.18, 14.11], [1.35, 21.79, 14.22], [5.56, 20.66, 14.56], [3.7, 19.81, 14.81], [0.81, 19.04, 15.03], [2.67, 18.2, 15.28], [4.24, 17.06, 15.62], [1.48, 16.68, 15.73], [2.87, 22.01, 16.36], [5.52, 21.09, 16.63], [2.64, 18.96, 17.25], [5.75, 18.03, 17.53], [4.36, 15.9, 18.15], [1.35, 15.51, 18.27], [5.56, 21.85, 18.6], [3.7, 21.0, 18.85], [0.81, 20.23, 19.07], [2.67, 19.39, 19.32], [4.24, 18.25, 19.66], [1.48, 17.87, 19.77], [2.87, 15.73, 20.4], [5.52, 22.27, 20.67], [2.64, 20.15, 21.3], [5.76, 19.23, 21.56], [4.4, 17.09, 22.23], [1.38, 16.67, 22.37], [5.58, 15.54, 22.6], [3.72, 22.19, 22.85], [0.77, 21.39, 23.1], [2.69, 20.6, 23.38], [4.27, 19.48, 23.78], [1.5, 19.06, 23.87], [2.96, 16.96, 24.45], [5.59, 15.94, 24.74], [2.57, 21.44, 25.22], [0.09, 20.47, 25.63], [4.58, 18.12, 26.28], [1.54, 17.87, 26.48], [0.05, 16.72, 26.63], [5.66, 15.01, 27.33], [4.65, 3.01, 51.01], [0.85, 1.29, 50.06], [2.77, 3.06, 48.92], [4.81, 0.83, 46.96], [1.0, 3.53, 45.92], [2.92, 0.85, 44.87], [4.84, 3.09, 43.01], [1.0, 1.29, 41.95], [2.92, 3.09, 40.9], [4.84, 0.85, 39.04], [1.0, 3.53, 37.99], [2.92, 0.85, 36.93], [4.84, 3.09, 35.07], [1.0, 1.29, 34.02], [2.94, 3.05, 32.97], [4.94, 0.67, 30.89], [1.14, 3.49, 29.82], [3.02, 0.48, 28.89], [4.65, 7.49, 51.01], [0.85, 5.77, 50.06], [2.77, 7.54, 48.92], [4.81, 5.31, 46.96], [1.0, 8.01, 45.92], [2.92, 5.33, 44.87], [4.84, 7.57, 43.01], [1.0, 5.77, 41.95], [2.92, 7.57, 40.9], [4.84, 5.33, 39.04], [1.0, 8.01, 37.99], [2.92, 5.33, 36.93], [4.84, 7.57, 35.07], [1.0, 5.77, 34.02], [2.96, 7.54, 32.95], [4.98, 5.27, 30.95], [1.19, 8.06, 29.96], [3.08, 5.27, 28.91], [4.65, 11.97, 51.01], [0.85, 10.25, 50.06], [2.77, 12.02, 48.92], [4.81, 9.79, 46.96], [1.0, 12.49, 45.92], [2.92, 9.81, 44.87], [4.84, 12.05, 43.01], [1.0, 10.25, 41.95], [2.92, 12.05, 40.9], [4.84, 9.81, 39.04], [1.0, 12.49, 37.99], [2.92, 9.81, 36.93], [4.84, 12.05, 35.07], [1.0, 10.25, 34.02], [2.93, 12.03, 32.97], [4.98, 9.8, 31.11], [1.09, 12.43, 29.76], [3.14, 9.79, 29.02], [4.65, 16.45, 51.01], [0.85, 14.73, 50.06], [2.77, 16.5, 48.92], [4.81, 14.27, 46.96], [1.0, 16.97, 45.92], [2.92, 14.29, 44.87], [4.84, 16.53, 43.01], [1.0, 14.73, 41.95], [2.92, 16.53, 40.9], [4.84, 14.29, 39.04], [1.0, 16.97, 37.99], [2.92, 14.29, 36.93], [4.84, 16.53, 35.07], [1.0, 14.73, 34.02], [2.94, 16.48, 32.98], [4.88, 14.2, 30.83], [1.08, 16.88, 29.95], [3.03, 14.15, 28.75], [4.65, 20.93, 51.01], [0.85, 19.21, 50.06], [2.77, 20.98, 48.92], [4.81, 18.75, 46.96], [1.0, 21.45, 45.92], [2.92, 18.77, 44.87], [4.84, 21.01, 43.01], [1.0, 19.21, 41.95], [2.92, 21.01, 40.9], [4.84, 18.77, 39.04], [1.0, 21.45, 37.99], [2.92, 18.77, 36.93], [4.84, 21.01, 35.07], [1.0, 19.21, 34.02], [2.95, 20.98, 32.95], [4.93, 18.65, 31.17], [1.11, 21.14, 30.0], [3.1, 18.58, 29.07]], "relaxed_positions_A": [[2.77, 2.72, 6.59], [2.82, 1.02, 7.31], [4.24, 7.26, 7.42], [1.52, 7.12, 7.47], [2.99, 4.8, 8.17], [5.36, 3.62, 8.68], [2.65, 1.68, 9.21], [5.76, 0.74, 9.39], [4.38, 6.07, 10.03], [1.37, 5.63, 10.05], [5.55, 4.51, 10.48], [3.63, 3.75, 10.8], [0.82, 2.93, 11.05], [2.68, 2.1, 11.27], [4.24, 0.97, 11.54], [1.48, 0.55, 11.64], [2.86, 5.9, 12.29], [5.52, 4.96, 12.59], [2.64, 2.84, 13.21], [5.75, 1.91, 13.48], [4.36, 7.25, 14.11], [1.35, 6.86, 14.22], [5.56, 5.72, 14.56], [3.7, 4.88, 14.81], [0.81, 4.11, 15.03], [2.67, 3.27, 15.28], [4.24, 2.13, 15.62], [1.48, 1.74, 15.73], [2.87, 7.08, 16.36], [5.52, 6.15, 16.63], [2.64, 4.03, 17.25], [5.75, 3.1, 17.53], [4.36, 0.97, 18.15], [1.35, 0.58, 18.27], [5.56, 6.91, 18.6], [3.7, 6.07, 18.85], [0.81, 5.3, 19.07], [2.67, 4.45, 19.32], [4.24, 3.32, 19.66], [1.48, 2.93, 19.77], [2.87, 0.8, 20.4], [5.52, 7.34, 20.67], [2.64, 5.21, 21.3], [5.73, 4.3, 21.57], [4.37, 2.17, 22.22], [1.37, 1.74, 22.31], [5.56, 0.61, 22.6], [3.68, 7.24, 22.84], [0.73, 6.43, 23.08], [2.65, 5.66, 23.38], [4.22, 4.53, 23.79], [1.49, 4.08, 23.78], [2.88, 1.96, 24.44], [5.55, 1.08, 24.65], [2.43, 6.54, 25.19], [0.05, 5.36, 25.65], [4.39, 3.08, 26.35], [1.4, 3.05, 26.34], [-0.01, 1.81, 26.55], [0.26, 0.11, 27.18], [2.77, 10.19, 6.59], [2.82, 8.49, 7.31], [4.24, 14.73, 7.42], [1.52, 14.58, 7.47], [2.99, 12.27, 8.17], [5.36, 11.09, 8.68], [2.65, 9.15, 9.21], [5.76, 8.21, 9.39], [4.38, 13.54, 10.03], [1.37, 13.09, 10.05], [5.55, 11.97, 10.48], [3.63, 11.22, 10.8], [0.82, 10.4, 11.05], [2.68, 9.57, 11.27], [4.24, 8.44, 11.54], [1.48, 8.02, 11.64], [2.86, 13.37, 12.29], [5.52, 12.43, 12.59], [2.64, 10.3, 13.21], [5.75, 9.38, 13.48], [4.36, 14.71, 14.11], [1.35, 14.33, 14.22], [5.56, 13.19, 14.56], [3.7, 12.35, 14.81], [0.81, 11.58, 15.03], [2.67, 10.73, 15.28], [4.24, 9.6, 15.62], [1.48, 9.21, 15.73], [2.87, 14.55, 16.36], [5.52, 13.62, 16.63], [2.64, 11.49, 17.25], [5.75, 10.57, 17.53], [4.36, 8.44, 18.15], [1.35, 8.05, 18.27], [5.56, 14.38, 18.6], [3.7, 13.53, 18.85], [0.81, 12.77, 19.07], [2.67, 11.92, 19.32], [4.24, 10.79, 19.66], [1.48, 10.4, 19.77], [2.87, 8.27, 20.4], [5.52, 14.81, 20.67], [2.64, 12.68, 21.3], [5.75, 11.73, 21.6], [4.34, 9.63, 22.24], [1.34, 9.22, 22.32], [5.54, 8.08, 22.62], [3.71, 14.73, 22.85], [0.76, 13.88, 23.1], [2.67, 13.14, 23.4], [4.26, 12.04, 23.78], [1.52, 11.56, 23.91], [2.83, 9.36, 24.48], [5.55, 8.51, 24.66], [2.5, 14.02, 25.21], [5.82, 12.87, 25.69], [4.44, 10.6, 26.25], [1.36, 10.15, 26.55], [5.56, 9.09, 26.62], [5.16, 7.35, 27.13], [2.77, 17.66, 6.59], [2.82, 15.96, 7.31], [4.24, 22.19, 7.42], [1.52, 22.05, 7.47], [2.99, 19.74, 8.17], [5.36, 18.55, 8.68], [2.65, 16.62, 9.21], [5.76, 15.68, 9.39], [4.38, 21.01, 10.03], [1.37, 20.56, 10.05], [5.55, 19.44, 10.48], [3.63, 18.69, 10.8], [0.82, 17.86, 11.05], [2.68, 17.04, 11.27], [4.24, 15.9, 11.54], [1.48, 15.48, 11.64], [2.86, 20.83, 12.29], [5.52, 19.9, 12.59], [2.64, 17.77, 13.21], [5.75, 16.84, 13.48], [4.36, 22.18, 14.11], [1.35, 21.79, 14.22], [5.56, 20.66, 14.56], [3.7, 19.81, 14.81], [0.81, 19.04, 15.03], [2.67, 18.2, 15.28], [4.24, 17.06, 15.62], [1.48, 16.68, 15.73], [2.87, 22.01, 16.36], [5.52, 21.09, 16.63], [2.64, 18.96, 17.25], [5.75, 18.03, 17.53], [4.36, 15.9, 18.15], [1.35, 15.51, 18.27], [5.56, 21.85, 18.6], [3.7, 21.0, 18.85], [0.81, 20.23, 19.07], [2.67, 19.39, 19.32], [4.24, 18.25, 19.66], [1.48, 17.87, 19.77], [2.87, 15.73, 20.4], [5.52, 22.27, 20.67], [2.64, 20.15, 21.3], [5.76, 19.22, 21.59], [4.39, 17.09, 22.23], [1.38, 16.67, 22.34], [5.58, 15.54, 22.63], [3.71, 22.19, 22.82], [0.77, 21.37, 23.1], [2.7, 20.6, 23.38], [4.28, 19.5, 23.79], [1.53, 19.04, 23.83], [2.92, 16.89, 24.46], [5.6, 15.98, 24.7], [2.56, 21.46, 25.19], [0.14, 20.37, 25.66], [4.52, 18.06, 26.25], [1.46, 17.93, 26.42], [0.02, 16.7, 26.63], [5.69, 14.96, 27.25], [4.67, 2.96, 50.84], [0.87, 1.24, 49.89], [2.8, 3.01, 48.75], [4.84, 0.78, 46.79], [1.02, 3.48, 45.75], [2.95, 0.8, 44.69], [4.87, 3.04, 42.84], [1.02, 1.24, 41.78], [2.95, 3.04, 40.73], [4.87, 0.8, 38.87], [1.02, 3.48, 37.81], [2.95, 0.8, 36.76], [4.87, 3.04, 34.9], [1.02, 1.24, 33.85], [2.96, 3.03, 32.81], [4.89, 0.71, 30.79], [1.09, 3.5, 29.74], [2.98, 0.53, 28.79], [4.67, 7.44, 50.84], [0.87, 5.72, 49.89], [2.8, 7.49, 48.75], [4.84, 5.26, 46.79], [1.02, 7.96, 45.75], [2.95, 5.28, 44.69], [4.87, 7.52, 42.84], [1.02, 5.72, 41.78], [2.95, 7.52, 40.73], [4.87, 5.28, 38.87], [1.02, 7.96, 37.81], [2.95, 5.28, 36.76], [4.87, 7.52, 34.9], [1.02, 5.72, 33.85], [2.97, 7.51, 32.8], [4.94, 5.29, 30.85], [1.14, 8.04, 29.85], [3.04, 5.27, 28.8], [4.67, 11.92, 50.84], [0.87, 10.2, 49.89], [2.8, 11.97, 48.75], [4.84, 9.74, 46.79], [1.02, 12.44, 45.75], [2.95, 9.76, 44.69], [4.87, 12.0, 42.84], [1.02, 10.2, 41.78], [2.95, 12.0, 40.73], [4.87, 9.76, 38.87], [1.02, 12.44, 37.81], [2.95, 9.76, 36.76], [4.87, 12.0, 34.9], [1.02, 10.2, 33.85], [2.96, 11.99, 32.81], [4.97, 9.79, 30.99], [1.06, 12.44, 29.73], [3.1, 9.79, 28.92], [4.67, 16.4, 50.84], [0.87, 14.68, 49.89], [2.8, 16.45, 48.75], [4.84, 14.22, 46.79], [1.02, 16.92, 45.75], [2.95, 14.24, 44.69], [4.87, 16.48, 42.84], [1.02, 14.68, 41.78], [2.95, 16.48, 40.73], [4.87, 14.24, 38.87], [1.02, 16.92, 37.81], [2.95, 14.24, 36.76], [4.87, 16.48, 34.9], [1.02, 14.68, 33.85], [2.96, 16.46, 32.82], [4.87, 14.22, 30.76], [1.01, 16.89, 29.85], [3.02, 14.14, 28.68], [4.67, 20.88, 50.84], [0.87, 19.16, 49.89], [2.8, 20.93, 48.75], [4.84, 18.7, 46.79], [1.02, 21.4, 45.75], [2.95, 18.72, 44.69], [4.87, 20.96, 42.84], [1.02, 19.16, 41.78], [2.95, 20.96, 40.73], [4.87, 18.72, 38.87], [1.02, 21.4, 37.81], [2.95, 18.72, 36.76], [4.87, 20.96, 34.9], [1.02, 19.16, 33.85], [2.96, 20.95, 32.79], [4.89, 18.69, 31.03], [1.05, 21.2, 29.92], [3.04, 18.6, 28.94]], "largest_force_eV_per_A": 0.056}, "notes_on_the_results": {"warnings": ["BaZnF₄'s bare levels, and so the dipole, are those of its partly filled plane, and may be far from a real surface's. So may the line-up, where the crystals hardly bond.", "The joined cell has rearranged, moving an atom of F in BaZnF₄ by 1.5 Å, and another search could end elsewhere."]}, "run_times": ["structure search with the learned potential PET-MAD and D3 (270 atoms): 845 s on 16 vCPUs (AMD EPYC).", "r²SCAN+rVV10 potentials and edges of a bulk crystal in our DFT code, 2 runs (3 to 12 atoms): 4 to 6 s each on 16 vCPUs (AMD EPYC).", "HSE06 band edges of a bulk crystal in our DFT code, 2 runs (3 to 12 atoms): 7 to 31 s each on 16 vCPUs (AMD EPYC, Intel Xeon).", "r²SCAN+rVV10 relaxation of a slab in our DFT code, 2 runs (270 atoms): 1,331 to 2,893 s each on 60 vCPUs (AMD EPYC, Intel Xeon).", "r²SCAN+rVV10 single point of a slab in our DFT code, 2 runs (270 atoms): 649 to 816 s each on 60 vCPUs (Intel Xeon).", "r²SCAN+rVV10 relaxation of a slab in our DFT code, 3 runs (90 to 180 atoms): 196 to 409 s each on 16 vCPUs (AMD EPYC, Intel Xeon).", "r²SCAN+rVV10 single point of a slab in our DFT code, 3 runs (90 to 180 atoms): 44 to 268 s each on 16 vCPUs (AMD EPYC)."]}